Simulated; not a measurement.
{"material": "P-3m1 Ge₂Sb₂Te₅(0001) on P6₃/m Si₃N₄(10-10)", "family": "junctions of semiconductors and insulators", "design": {"substrate": "Si3N4", "film": "Ge2Sb2Te5", "fit": 1}, "method": "One abrupt interface between two stoichiometric slabs in vacuum, at 0 K, with the film strained to the substrate. Indices are on the axes of each space group's standard setting. Each crystal was relaxed beforehand in r²SCAN+rVV10 in VASP. The learned potential PET-MAD ranked its faces and endings, and with D3 chose the arrangement, and but for magnetic metals and some other magnets set the film's thinning and inner displacements and each slab's far face, which DFT holds as they are. r²SCAN+rVV10 in our DFT code (PAW, 480 eV, dipole correction) relaxed up to 6 Å on each side of the interface, and the same atoms of each slab alone, for up to three pairs of endings. The values are those of the pair with the highest work of separation less the cost of its two cuts, which is the potential's less what the bare slabs gain in DFT. Band edges are those of the unstrained bulk crystals in HSE06, plus any spin–orbit shift from r²SCAN in VASP, lined up by the atoms' potentials in each slab's middle, and followed to the interface along any field there.", "check_against_measurements": {"summary": "The valence offsets were compared with published measurements on 103 pairs, whatever face was measured, and the conduction offsets on 40, many of them derived from measured gaps. They were 0.91 and 0.93 eV off (root mean square). Half of the valence offsets were within 0.38 eV, but 19 missed by over 1 eV, and the worst by 3.9 eV. Sorted afterwards, those with a face that is said to be made neutral by a partly filled plane, or with a warning of a field, did no better than predicting no change, and those with a gap of over 6 eV were about 1.2 eV off. The work and the dipole are unchecked. About a fifth of the library was added after this comparison: most of its magnets, ordered alloys and semimetals, every crystal of over 24 atoms, and those with Pr, Nd or a noble gas.", "properties": {"valence offset": {"bar": "missed, with a mean error in a change of 0.92 eV, against a bar of 0.35 and 1.76 for predicting no change", "least_change_taken_as_resolved": "0.95 eV"}, "conduction offset": {"bar": "missed, with a mean error in a change of 0.70 eV, against a bar of 0.35 and 1.42 for predicting no change", "least_change_taken_as_resolved": "0.95 eV"}}}, "warnings": ["Spin–orbit coupling may close or invert Ge₂Sb₂Te₅'s gap, which these edges don't allow for, so they may be out by a few tenths of an eV.", "Ge₂Sb₂Te₅ is a small ordered cell, which stands for a crystal whose mixed atoms are usually disordered. Its gap and band edges may differ from a random one's by a few tenths of an eV.", "Nothing tests how far the two crystals would react in time, or whether this interface could be grown. Other faces, endings or oxygen contents can give very different values."], "caution": "Some of these results are doubtful; see the notes after them.", "substrate": {"formula": "Si3N4", "space_group": "P6_3/m", "lattice_lengths_A": [7.597, 7.597, 2.903], "face": "(10-10)", "cells_in_the_ending": 1, "outer_planes_before_relaxing": "Si, N₃ at 0.6 Å, Si at 1.1 Å, Si at 1.5 Å", "on_the_relaxed_bare_face": "each element's outermost atom lies at a depth of 0.0 Å for N and 0.1 Å for Si", "hse06_gap_eV": 5.79, "r2scan_rvv10_gap_without_spin_orbit_coupling_eV": 4.97, "spin_orbit_coupling_included": false, "bare_ionisation_energy_eV": 7.38, "bare_electron_affinity_eV": 1.59}, "film": {"formula": "Ge2Sb2Te5", "space_group": "P-3m1", "lattice_lengths_A": [4.243, 4.243, 17.33], "face": "(0001)", "cells_in_the_ending": 1, "outer_planes_before_relaxing": "Te, Sb at 1.7 Å", "on_the_relaxed_bare_face": "each element's outermost atom lies at a depth of 0.0 Å for Te, 1.6 Å for Sb and 5.2 Å for Ge", "note": "The lattice lengths are the unstrained crystal's, and the bare levels the strained film's.", "hse06_gap_eV": 0.33, "r2scan_rvv10_gap_without_spin_orbit_coupling_eV": 0.37, "spin_orbit_coupling_included": true, "bare_ionisation_energy_eV": 4.79, "bare_electron_affinity_eV": 4.45}, "fit": "4 cells of Ge₂Sb₂Te₅(0001) on 3 of Si₃N₄(10-10), with [1-100] along [1-210], in 66.2 Å² and 198 atoms; the film is strained by +3.4% and +2.6% in the plane and −2.8% along its normal", "values": {"valence_offset_eV": 2.33, "conduction_offset_eV": -3.13, "work_of_separation_J_per_m2": 0.73, "shortest_distance_across_A": 2.07, "interface_dipole_eV": -0.27, "alignment": "straddling (type I), with the lower conduction edge in Ge₂Sb₂Te₅ and the higher valence edge in Ge₂Sb₂Te₅"}, "standard_errors": {}, "definitions": {"valence_offset_eV": "The film's valence edge less the substrate's.", "conduction_offset_eV": "The film's conduction edge less the substrate's.", "work_of_separation_J_per_m2": "The energy to part the interface into two relaxed slabs, with the film still strained.", "shortest_distance_across_A": "The shortest distance between an atom of the substrate and one of the film.", "interface_dipole_eV": "How far joining raises the film's levels against the substrate's, from where a common vacuum level puts them."}, "search": ["the learned potential PET-MAD, with D3's dispersion, relaxed 32 placings, and has a work of separation of 0.70 J/m² for this one", "Si₃N₄ ends, before relaxing and in one cell of its face, in Si, N₃ at 0.6 Å, Si at 1.1 Å, Si at 1.5 Å", "Ge₂Sb₂Te₅ ends, before relaxing and in one cell of its face, in Te, Sb at 1.7 Å"], "other_endings": [], "bonding": "shortest distance across 2.07 Å (Te–N, the film's atom first); contacts within 1.17 times their covalent radii and 0.7 Å of both atoms' shortest: Te–N 4.5 per nm² at 2.07–2.43 Å, Te–Si 4.5 per nm² at 2.51–2.69 Å", "structure": {"cell_A": [[0.0, 7.597, 0.0], [-8.708, 0.0, 0.0], [0.0, 0.0, 64.8]], "symbols": "Si N N N Si Si N N Si Si N N N Si Si N N N Si Si N N Si Si N N N Si Si N N N Si Si N N Si Si N N N Si Si N N N Si Si N N Si Si N N N Si Si N N N Si Si N N Si Si N N N Si Si N N N Si Si N N Si Si N N N Si Si N N N Si Si N N Si Si N N N Si Si N N N Si Si N N Si Si N N N Si Si N N N Si Si N N Si Si N N N Si Te Sb Te Ge Te Ge Te Sb Te Te Sb Te Ge Te Ge Te Sb Te Te Sb Te Ge Te Ge Te Sb Te Te Sb Te Ge Te Ge Te Sb Te Te Sb Te Ge Te Ge Te Sb Te Te Sb Te Ge Te Ge Te Sb Te Te Sb Te Ge Te Ge Te Sb Te Te Sb Te Ge Te Ge Te Sb Te", "substrate_atoms": 126, "positions_from_the_learned_potential_A": [[-5.08, 7.37, 7.04], [-3.63, 3.79, 6.86], [-3.63, 6.57, 6.98], [-5.08, 1.39, 7.16], [-3.63, 2.33, 7.57], [-3.63, 5.01, 7.93], [-5.08, 5.27, 8.89], [-3.63, 2.35, 9.32], [-5.08, 2.41, 10.27], [-5.08, 5.4, 10.63], [-3.63, 6.23, 11.07], [-5.08, 1.01, 11.28], [-5.08, 3.8, 11.29], [-3.63, 0.22, 11.78], [-5.08, 3.58, 13.01], [-3.63, 7.6, 13.49], [-3.63, 2.78, 13.51], [-5.08, 5.17, 13.71], [-3.63, 6.0, 14.16], [-3.63, 1.38, 14.54], [-5.08, 1.41, 15.48], [-3.63, 6.19, 15.89], [-5.08, 6.22, 16.83], [-5.08, 1.59, 17.21], [-3.63, 2.43, 17.66], [-5.08, 4.82, 17.86], [-5.08, 0.0, 17.88], [-3.63, 4.01, 18.36], [-5.08, 7.38, 19.59], [-3.63, 3.8, 20.07], [-3.63, 6.58, 20.1], [-5.08, 1.37, 20.28], [-3.63, 2.21, 20.73], [-3.62, 5.18, 21.12], [-5.09, 5.21, 22.07], [-3.65, 2.39, 22.44], [-5.07, 2.39, 23.42], [-5.08, 5.33, 23.79], [-3.63, 6.16, 24.26], [-5.06, 0.96, 24.46], [-5.09, 3.76, 24.45], [-3.56, 0.17, 24.8], [-2.18, 7.37, 7.04], [-0.72, 3.79, 6.86], [-0.73, 6.57, 6.98], [-2.18, 1.39, 7.16], [-0.73, 2.33, 7.57], [-0.73, 5.01, 7.93], [-2.18, 5.27, 8.89], [-0.73, 2.35, 9.32], [-2.18, 2.41, 10.27], [-2.18, 5.4, 10.63], [-0.73, 6.23, 11.07], [-2.18, 1.01, 11.28], [-2.18, 3.8, 11.29], [-0.73, 0.22, 11.78], [-2.18, 3.58, 13.01], [-0.73, 7.6, 13.49], [-0.73, 2.78, 13.51], [-2.18, 5.17, 13.71], [-0.73, 6.0, 14.16], [-0.73, 1.38, 14.54], [-2.18, 1.41, 15.48], [-0.73, 6.19, 15.89], [-2.18, 6.22, 16.83], [-2.18, 1.59, 17.21], [-0.73, 2.43, 17.66], [-2.18, 4.82, 17.86], [-2.18, 0.0, 17.88], [-0.73, 4.01, 18.36], [-2.18, 7.38, 19.59], [-0.72, 3.8, 20.07], [-0.72, 6.58, 20.09], [-2.18, 1.37, 20.28], [-0.72, 2.21, 20.72], [-0.73, 5.18, 21.11], [-2.18, 5.24, 22.06], [-0.71, 2.38, 22.43], [-2.18, 2.49, 23.37], [-2.18, 5.26, 23.81], [-0.72, 6.15, 24.27], [-2.18, 0.94, 24.17], [-2.17, 3.74, 24.46], [-0.8, 0.17, 24.79], [-7.98, 7.37, 7.04], [-6.53, 3.79, 6.86], [-6.53, 6.57, 6.98], [-7.98, 1.39, 7.16], [-6.53, 2.33, 7.57], [-6.53, 5.01, 7.93], [-7.98, 5.27, 8.89], [-6.53, 2.35, 9.32], [-7.98, 2.41, 10.27], [-7.98, 5.4, 10.63], [-6.53, 6.23, 11.07], [-7.98, 1.01, 11.28], [-7.98, 3.8, 11.29], [-6.53, 0.22, 11.78], [-7.98, 3.58, 13.01], [-6.53, 7.6, 13.49], [-6.53, 2.78, 13.51], [-7.98, 5.17, 13.71], [-6.53, 6.0, 14.16], [-6.53, 1.38, 14.54], [-7.98, 1.41, 15.48], [-6.53, 6.19, 15.89], [-7.98, 6.22, 16.83], [-7.98, 1.59, 17.21], [-6.53, 2.43, 17.66], [-7.98, 4.82, 17.86], [-7.98, 0.0, 17.88], [-6.53, 4.01, 18.36], [-7.98, 7.38, 19.59], [-6.53, 3.79, 20.08], [-6.53, 6.58, 20.1], [-7.98, 1.37, 20.29], [-6.53, 2.2, 20.74], [-6.53, 5.18, 21.11], [-7.98, 5.22, 22.06], [-6.52, 2.33, 22.48], [-7.99, 2.4, 23.39], [-7.98, 5.34, 23.78], [-6.53, 6.17, 24.27], [-8.01, 0.96, 24.44], [-7.96, 3.76, 24.42], [-6.54, 0.16, 24.88], [-0.32, 1.27, 57.94], [-6.85, 2.52, 56.29], [-6.85, 0.01, 54.33], [-0.32, 1.27, 52.69], [-6.85, 2.55, 51.01], [-6.85, 0.0, 49.33], [-0.32, 1.29, 47.71], [-6.85, 2.55, 45.73], [-6.85, 0.02, 44.09], [-0.32, 1.28, 41.09], [-6.85, 2.54, 39.45], [-6.85, 0.02, 37.48], [-0.32, 1.27, 35.85], [-6.85, 2.55, 34.17], [-6.85, 0.0, 32.49], [-0.42, 1.34, 30.78], [-6.58, 2.84, 28.02], [-6.85, 0.02, 27.4], [-4.67, 1.27, 57.94], [-2.49, 2.52, 56.29], [-2.5, 0.01, 54.33], [-4.68, 1.27, 52.69], [-2.5, 2.55, 51.01], [-2.5, 0.0, 49.33], [-4.67, 1.29, 47.71], [-2.5, 2.55, 45.73], [-2.5, 0.02, 44.09], [-4.67, 1.28, 41.09], [-2.5, 2.54, 39.45], [-2.5, 0.02, 37.48], [-4.68, 1.27, 35.85], [-2.5, 2.55, 34.17], [-2.5, 0.0, 32.49], [-4.65, 1.1, 30.78], [-2.03, 2.93, 28.99], [-2.22, 0.01, 27.08], [-2.49, 5.07, 57.94], [-0.32, 6.32, 56.29], [-0.32, 3.81, 54.33], [-2.5, 5.07, 52.69], [-0.32, 6.35, 51.01], [-0.32, 3.8, 49.33], [-2.5, 5.09, 47.71], [-0.32, 6.35, 45.73], [-0.32, 3.82, 44.09], [-2.5, 5.08, 41.09], [-0.32, 6.34, 39.45], [-0.32, 3.81, 37.48], [-2.5, 5.07, 35.85], [-0.32, 6.35, 34.17], [-0.32, 3.8, 32.49], [-2.52, 5.13, 30.94], [-0.43, 5.39, 28.64], [-0.1, 3.54, 26.31], [-6.85, 5.07, 57.94], [-4.67, 6.32, 56.29], [-4.67, 3.81, 54.33], [-6.85, 5.07, 52.69], [-4.67, 6.35, 51.01], [-4.67, 3.8, 49.33], [-6.85, 5.09, 47.71], [-4.68, 6.35, 45.73], [-4.68, 3.82, 44.09], [-6.85, 5.08, 41.09], [-4.68, 6.34, 39.45], [-4.67, 3.81, 37.48], [-6.85, 5.07, 35.85], [-4.67, 6.35, 34.17], [-4.67, 3.8, 32.49], [-6.85, 5.14, 30.77], [-4.69, 6.36, 29.07], [-4.39, 3.64, 26.4]], "relaxed_positions_A": [[-5.08, 7.37, 7.04], [-3.63, 3.79, 6.86], [-3.63, 6.57, 6.98], [-5.08, 1.39, 7.16], [-3.63, 2.33, 7.57], [-3.63, 5.01, 7.93], [-5.08, 5.27, 8.89], [-3.63, 2.35, 9.32], [-5.08, 2.41, 10.27], [-5.08, 5.4, 10.63], [-3.63, 6.23, 11.07], [-5.08, 1.01, 11.28], [-5.08, 3.8, 11.29], [-3.63, 0.22, 11.78], [-5.08, 3.58, 13.01], [-3.63, 7.6, 13.49], [-3.63, 2.78, 13.51], [-5.08, 5.17, 13.71], [-3.63, 6.0, 14.16], [-3.63, 1.38, 14.54], [-5.08, 1.41, 15.48], [-3.63, 6.19, 15.89], [-5.08, 6.22, 16.83], [-5.08, 1.59, 17.21], [-3.63, 2.43, 17.66], [-5.08, 4.82, 17.86], [-5.08, 0.0, 17.88], [-3.63, 4.01, 18.36], [-5.08, 7.38, 19.59], [-3.63, 3.81, 20.07], [-3.63, 6.58, 20.09], [-5.08, 1.37, 20.29], [-3.63, 2.21, 20.74], [-3.63, 5.18, 21.12], [-5.08, 5.22, 22.06], [-3.66, 2.4, 22.46], [-5.07, 2.4, 23.45], [-5.09, 5.34, 23.79], [-3.64, 6.16, 24.26], [-5.05, 0.97, 24.49], [-5.11, 3.77, 24.45], [-3.57, 0.16, 24.82], [-2.18, 7.37, 7.04], [-0.72, 3.79, 6.86], [-0.73, 6.57, 6.98], [-2.18, 1.39, 7.16], [-0.73, 2.33, 7.57], [-0.73, 5.01, 7.93], [-2.18, 5.27, 8.89], [-0.73, 2.35, 9.32], [-2.18, 2.41, 10.27], [-2.18, 5.4, 10.63], [-0.73, 6.23, 11.07], [-2.18, 1.01, 11.28], [-2.18, 3.8, 11.29], [-0.73, 0.22, 11.78], [-2.18, 3.58, 13.01], [-0.73, 7.6, 13.49], [-0.73, 2.78, 13.51], [-2.18, 5.17, 13.71], [-0.73, 6.0, 14.16], [-0.73, 1.38, 14.54], [-2.18, 1.41, 15.48], [-0.73, 6.19, 15.89], [-2.18, 6.22, 16.83], [-2.18, 1.59, 17.21], [-0.73, 2.43, 17.66], [-2.18, 4.82, 17.86], [-2.18, 0.0, 17.88], [-0.73, 4.01, 18.36], [-2.18, 7.38, 19.59], [-0.73, 3.8, 20.07], [-0.72, 6.58, 20.1], [-2.18, 1.38, 20.28], [-0.72, 2.2, 20.73], [-0.73, 5.18, 21.12], [-2.18, 5.23, 22.07], [-0.7, 2.37, 22.44], [-2.18, 2.47, 23.38], [-2.18, 5.29, 23.82], [-0.72, 6.16, 24.28], [-2.18, 0.96, 24.21], [-2.13, 3.75, 24.46], [-0.79, 0.17, 24.84], [-7.98, 7.37, 7.04], [-6.53, 3.79, 6.86], [-6.53, 6.57, 6.98], [-7.98, 1.39, 7.16], [-6.53, 2.33, 7.57], [-6.53, 5.01, 7.93], [-7.98, 5.27, 8.89], [-6.53, 2.35, 9.32], [-7.98, 2.41, 10.27], [-7.98, 5.4, 10.63], [-6.53, 6.23, 11.07], [-7.98, 1.01, 11.28], [-7.98, 3.8, 11.29], [-6.53, 0.22, 11.78], [-7.98, 3.58, 13.01], [-6.53, 7.6, 13.49], [-6.53, 2.78, 13.51], [-7.98, 5.17, 13.71], [-6.53, 6.0, 14.16], [-6.53, 1.38, 14.54], [-7.98, 1.41, 15.48], [-6.53, 6.19, 15.89], [-7.98, 6.22, 16.83], [-7.98, 1.59, 17.21], [-6.53, 2.43, 17.66], [-7.98, 4.82, 17.86], [-7.98, 0.0, 17.88], [-6.53, 4.01, 18.36], [-7.98, 7.38, 19.59], [-6.53, 3.79, 20.08], [-6.53, 6.57, 20.09], [-7.98, 1.37, 20.28], [-6.53, 2.2, 20.75], [-6.53, 5.18, 21.11], [-7.98, 5.21, 22.08], [-6.53, 2.33, 22.49], [-7.98, 2.39, 23.41], [-7.97, 5.34, 23.81], [-6.53, 6.19, 24.27], [-8.01, 0.97, 24.46], [-8.0, 3.75, 24.46], [-6.54, 0.17, 24.94], [-0.13, 1.3, 58.02], [-6.66, 2.56, 56.38], [-6.66, 0.05, 54.41], [-0.13, 1.3, 52.78], [-6.66, 2.59, 51.1], [-6.66, 0.04, 49.41], [-0.13, 1.32, 47.79], [-6.66, 2.58, 45.82], [-6.66, 0.06, 44.18], [-0.13, 1.31, 41.18], [-6.66, 2.57, 39.53], [-6.66, 0.05, 37.56], [-0.13, 1.3, 35.94], [-6.66, 2.59, 34.26], [-6.66, 0.04, 32.57], [-0.12, 1.37, 31.03], [-6.89, 2.75, 28.16], [-6.71, -0.01, 27.44], [-4.48, 1.3, 58.02], [-2.3, 2.56, 56.38], [-2.31, 0.05, 54.41], [-4.49, 1.3, 52.78], [-2.31, 2.59, 51.1], [-2.31, 0.04, 49.41], [-4.49, 1.32, 47.79], [-2.31, 2.58, 45.82], [-2.31, 0.06, 44.18], [-4.49, 1.31, 41.18], [-2.31, 2.57, 39.53], [-2.31, 0.05, 37.56], [-4.49, 1.3, 35.94], [-2.31, 2.59, 34.26], [-2.31, 0.04, 32.57], [-4.48, 1.19, 30.95], [-2.75, 3.3, 28.85], [-2.18, 0.09, 27.12], [-2.3, 5.1, 58.02], [-0.13, 6.35, 56.38], [-0.13, 3.85, 54.41], [-2.31, 5.1, 52.78], [-0.13, 6.39, 51.1], [-0.13, 3.84, 49.41], [-2.31, 5.12, 47.79], [-0.13, 6.38, 45.82], [-0.13, 3.86, 44.18], [-2.31, 5.11, 41.18], [-0.13, 6.37, 39.53], [-0.13, 3.85, 37.56], [-2.31, 5.1, 35.94], [-0.13, 6.39, 34.26], [-0.13, 3.84, 32.57], [-2.29, 5.18, 31.09], [-0.81, 5.34, 28.38], [-0.42, 3.44, 26.17], [-6.66, 5.1, 58.02], [-4.48, 6.35, 56.38], [-4.48, 3.85, 54.41], [-6.66, 5.1, 52.78], [-4.49, 6.39, 51.1], [-4.49, 3.84, 49.41], [-6.66, 5.12, 47.79], [-4.49, 6.38, 45.82], [-4.49, 3.86, 44.18], [-6.66, 5.11, 41.18], [-4.49, 6.37, 39.53], [-4.49, 3.85, 37.56], [-6.66, 5.1, 35.94], [-4.49, 6.39, 34.26], [-4.49, 3.84, 32.57], [-6.6, 5.16, 30.9], [-4.46, 6.17, 29.36], [-4.74, 3.82, 26.56]], "largest_force_eV_per_A": 0.141}, "notes_on_the_results": {"warnings": ["Alone, the slab of Si₃N₄ has states deep in its gap, as a face that isn't fully reconstructed does. Its bare levels, the dipole and the work may therefore be far from a real surface's, and so may the line-up where the crystals hardly bond.", "The joined cell has rearranged, moving an atom of Sb in Ge₂Sb₂Te₅ by 1.4 Å, and another search could end elsewhere."]}, "run_times": ["structure search with the learned potential PET-MAD and D3 (198 atoms): 669 s on 16 vCPUs (Intel Xeon).", "r²SCAN+rVV10 potentials and edges of a bulk crystal in our DFT code, 2 runs (9 to 14 atoms): 7 to 9 s each on 16 vCPUs (AMD EPYC).", "HSE06 band edges of a bulk crystal in our DFT code, 2 runs (9 to 14 atoms): 12 to 17 s each on 16 vCPUs (AMD EPYC).", "r²SCAN+rVV10 relaxation of a slab in our DFT code, 4 runs (72 to 198 atoms): 42 to 3,620 s each on 16 vCPUs (AMD EPYC, Intel Xeon).", "r²SCAN+rVV10 single point of a slab in our DFT code, 3 runs (72 to 198 atoms): 93 to 786 s each on 16 vCPUs (Intel Xeon)."]}